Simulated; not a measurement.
{"formula": "TlCm5Se8", "space_group": "I-4", "property": "magnetic ground state among collinear orders", "method": {"name": "r²SCAN+rVV10", "program": "dft", "known_error": "On compounds of Ce, Yb and the actinides in our tests, it told rightly whether a magnet has a net moment or is an antiferromagnet in 29 of 41, and gave moments to 30 of 43 that have no magnetic order."}, "notes": ["The moments are spins alone, and a site's is that within a sphere whose radius is about 0.4 of its atom's shortest bond.", "A label such as Cm1 counts that element's sites, in the structure's order.", "The values with spin–orbit coupling rest on a further run, with no atom moved and the spins started along c. All the others leave it out.", "Nearly all the compounds of Cm from which the hull is built are copies of like elements' compounds, so a missing competing phase is likelier than usual.", "The gap in r²SCAN+rVV10 is typically 20 to 30% too narrow, by our tests."], "caution": "Some of these results are doubtful; see the notes after them.", "structure": {"cell": {"a": 8.925, "c": 8.812}, "sites": [["Tl", "2a", 0, 0, 0], ["Cm", "2c", 0, 0.5, 0.25], ["Cm", "8g", 0.1348, 0.2546, 0.6283], ["Se", "8g", 0.071, 0.1838, 0.3133], ["Se", "8g", 0.0787, 0.3351, 0.9461]], "relaxed_in": "r²SCAN+rVV10", "starting_structure": "a guess, made by putting other elements into another crystal's structure, with its cell estimated from like compounds, by learned potentials and a fit to DFT's volumes"}, "values": {"magnetic_order": "ferrimagnetic", "kind_of_order_is_decided_in_this_method": false, "net_moment_μB_per_formula_unit": 7.0, "magnetisation_T": 0.23, "site_moments_μB": {"Cm1": 6.77, "Cm2": [6.76, -6.76]}, "with_spin_orbit": {"sizes_of_spin_moments_μB": {"Cm": 6.6}, "net_spin_moment_μB_per_formula_unit": 6.84}, "without_it_on_the_same_k_points": {"sizes_of_spin_moments_μB": {"Cm": 6.76}, "net_spin_moment_μB_per_formula_unit": 7.0}, "list_of_orders": [{"order": "the ground state's order (spins opposed in half of the Cm1–Cm2 pairs at 4.12 Å, half at 4.17 Å, all of the Cm2–Cm2 pairs at 4.28 Å, all at 6.00 Å, all at 6.02 Å and half of the Cm1–Cm2 pairs at 6.03 Å)", "energy_meV_per_magnetic_atom": -10.0}, {"order": "spins opposed in half of the Cm1–Cm2 pairs at 4.12 Å, all at 4.17 Å, half of the Cm2–Cm2 pairs at 4.28 Å, half at 6.00 Å, half at 6.02 Å and none of the Cm1–Cm2 pairs at 6.03 Å", "energy_meV_per_magnetic_atom": -9.9}, {"order": "spins opposed in all of the Cm1–Cm2 pairs at 4.12 Å, half at 4.17 Å, half of the Cm2–Cm2 pairs at 4.28 Å, half at 6.00 Å, none at 6.02 Å and half of the Cm1–Cm2 pairs at 6.03 Å", "energy_meV_per_magnetic_atom": -9.4}, {"order": "parallel spins", "energy_meV_per_magnetic_atom": 0}]}, "ground_state": {"method": "r²SCAN+rVV10", "program": "dft", "energy_above_hull_meV_per_atom": 29}, "notes_on_the_results": {"notes": ["By their coarse meshes of k-points, the list's energies can be several meV off.", "The magnetic order is undecided, since the lowest states are too close to rank with confidence. One of them has opposed spins and no net moment, and the values are for another. Spins are opposed in half of the Cm1–Cm2 pairs at 4.12 Å and in all of the Cm2–Cm2 pairs at 4.13 Å. The pairs that Se bridges at over 140° are Cm–Se–Cm at 6.00 Å (159°), all opposed; Cm–Se–Cm at 6.02 Å (158 to 166°), 3/4 opposed; and Cm–Se–Cm at 6.20 Å (163°), half opposed.", "This is the lowest state found from 13 collinear starts. The list's distances and energies, per Cm, are from rougher runs with fewer k-points, on the structure relaxed from parallel spins. With the two compared states relaxed and with the full k-points, this state lies 10.1 meV per Cm below parallel spins. The gap depends on the order: in r²SCAN+rVV10 and on the same k-points, another state, with opposed spins and no net moment, has a gap that is 0.12 eV wider. The list leaves out further states, from −8.0 up."]}}